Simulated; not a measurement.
{"material": "P4/mmm TiAl(110) on P6₃/mmc LaSeF(10-10)", "family": "metals on semiconductors and insulators", "design": {"substrate": "LaSeF", "film": "TiAl", "fit": 1}, "method": "One abrupt interface between two stoichiometric slabs in vacuum, at 0 K, with the film strained to the substrate. Indices are on the axes of each space group's standard setting. Each crystal was relaxed beforehand in r²SCAN+rVV10 in VASP. The learned potential PET-MAD ranked its faces and endings, and with D3 chose the arrangement, and but for magnetic metals and some other magnets set the film's thinning and inner displacements and each slab's far face, which DFT holds as they are. r²SCAN+rVV10 in our DFT code (PAW, 480 eV, dipole correction) relaxed up to 6 Å on each side of the interface, and the same atoms of each slab alone, for up to three pairs of endings. The values are those of the pair with the highest work of separation less the cost of its two cuts, which is the potential's less what the bare slabs gain in DFT. Band edges are those of the unstrained bulk crystals in HSE06, plus any spin–orbit shift from r²SCAN in VASP, lined up by the atoms' potentials in each slab's middle, and followed to the interface along any field there.", "check_against_measurements": {"summary": "The barriers were compared with published measurements on 249 pairs, whatever face was measured and with a pair's two barriers related by its measured gap, and were 0.45 eV off for electrons and 0.53 for holes (root mean square), with the largest misses on wide gaps. Their differences between two substrates under one metal beat predicting none, though for electrons only narrowly without the gaps of over 5 eV, but those between two metals on one substrate didn't: they were 0.44 eV off against 0.38, though 70% of those measured at 0.2 eV or more had the right sign. The works were compared with those of 62 pairs, mostly from liquid drops on ceramics or glass and then raised by 28% (the median by which the solid metals' calculated surface energies exceed their liquids' measured surface tensions), and were 0.76 J/m² too high on average, most of all on nitrides, SiC and diamond, and their differences were worse than predicting none (1.04 against 0.54 J/m²). The dipole is unchecked. Where two metals' barriers were calculated to differ by 0.65 eV or more, the measured difference was typically a third of that, so a ranking of metals is the calculation's, and may not hold in real contacts. The 25 electron barriers that were calculated at 0.6 eV or less, with 1.5 eV or more for holes, were 0.5 eV too low on average. About a fifth of the library was added after this comparison: most of its magnets, ordered alloys and semimetals, every crystal of over 24 atoms, and those with Pr, Nd or a noble gas. Eleven electron barriers with those metals, seven of them Cr's, were then 0.77 eV off, or 0.43 without Cr on BN, which was 2.2 eV too low. Three more were stopped unfinished.", "properties": {"electron barrier": {"bar": "missed, with an error in a change of substrate of 0.63 eV, against a bar of 0.40 and 1.31 for predicting no change", "least_change_taken_as_resolved": "0.65 eV"}, "hole barrier": {"bar": "missed, with an error in a change of substrate of 0.80 eV, against a bar of 0.40 and 1.71 for predicting no change", "least_change_taken_as_resolved": "0.8 eV"}}, "failed": {"a barrier's change between two metals on one substrate": "an error of 0.44 eV, against a bar of 0.40 and 0.38 for predicting no change", "work of separation": "an error in a change of 1.04 J/m², against a bar of 0.45 and 0.54 for predicting no change"}}, "known_limit": "Against measurements of liquid metals on crystals with a gap, this method's works of separation did worse than predicting no change. They are those of ideal, clean faces, and can be many times the measured ones, above all on diamond, SiC and nitrides.", "warnings": ["Nothing tests how far the two crystals would react in time, or whether this interface could be grown. Other faces, endings or oxygen contents can give very different values."], "substrate": {"formula": "LaSeF", "space_group": "P6_3/mmc", "lattice_lengths_A": [4.205, 4.205, 8.193], "face": "(10-10)", "cells_in_the_ending": 1, "outer_planes_before_relaxing": "F, La at 1.2 Å, Se₂ at 2.4 Å", "on_the_relaxed_bare_face": "each element's outermost atom lies at a depth of 0.0 Å for F, 1.2 Å for La and 2.4 Å for Se", "hse06_gap_eV": 2.45, "r2scan_rvv10_gap_without_spin_orbit_coupling_eV": 2.08, "spin_orbit_coupling_included": true, "bare_ionisation_energy_eV": 5.4, "bare_electron_affinity_eV": 2.96}, "film": {"formula": "TiAl", "space_group": "P4/mmm", "lattice_lengths_A": [2.806, 2.806, 4.061], "face": "(110)", "cells_in_the_ending": 1, "outer_planes_before_relaxing": "TiAl, TiAl at 2.0 Å", "on_the_relaxed_bare_face": "each element's outermost atom lies at a depth of 0.0 Å for Al and 0.0 Å for Ti", "note": "The lattice lengths are the unstrained crystal's, and the bare levels the strained film's.", "bare_work_function_eV": 4.02}, "fit": "2 cells of TiAl(110) on 1 of LaSeF(10-10), with [001] along [1-210], in 34.5 Å² and 54 atoms; the film is strained by +3.5% and +3.2% in the plane and −3.2% along its normal", "values": {"electron_barrier_eV": 0.6, "hole_barrier_eV": 1.85, "work_of_separation_J_per_m2": 0.89, "shortest_distance_across_A": 1.98, "interface_dipole_eV": 0.47}, "standard_errors": {}, "definitions": {"electron_barrier_eV": "The substrate's conduction edge less the Fermi level.", "hole_barrier_eV": "The Fermi level less the substrate's valence edge.", "work_of_separation_J_per_m2": "The energy to part the interface into two relaxed slabs, with the film still strained.", "shortest_distance_across_A": "The shortest distance between an atom of the substrate and one of the film.", "interface_dipole_eV": "How far joining raises the film's levels against the substrate's, from where a common vacuum level puts them."}, "search": ["the learned potential PET-MAD, with D3's dispersion, relaxed 32 placings, and has a work of separation of 0.87 J/m² for this one", "LaSeF ends, before relaxing and in one cell of its face, in F, La at 1.2 Å, Se₂ at 2.4 Å", "TiAl ends, before relaxing and in one cell of its face, in TiAl, TiAl at 2.0 Å", "TiAl's (110) is (100) on the fcc-like axes that are often used for it"], "other_endings": [], "bonding": "shortest distance across 1.98 Å (Ti–F, the film's atom first); contacts within 1.17 times their covalent radii and 0.7 Å of both atoms' shortest: Ti–F 2.9 per nm² at 1.98 Å", "structure": {"cell_A": [[4.205, 0.0, 0.0], [0.0, 8.193, 0.0], [0.0, 0.0, 44.8]], "symbols": "F La Se Se La F La F Se Se La F La F Se Se La F La F Se Se La F La F Se Se La F Ti Al Ti Al Ti Al Ti Al Ti Al Ti Al Ti Al Ti Al Ti Al Ti Al Ti Al Ti Al", "substrate_atoms": 30, "positions_from_the_learned_potential_A": [[0.0, 2.05, 6.99], [2.1, 2.05, 8.2], [0.0, 8.16, 9.35], [0.0, 4.13, 9.35], [2.1, 6.14, 10.55], [2.1, 2.05, 10.56], [0.0, 2.05, 11.77], [0.0, 6.14, 11.79], [2.1, 8.19, 12.99], [2.1, 4.1, 12.99], [4.21, 6.14, 14.2], [4.21, 2.05, 14.2], [2.1, 2.05, 15.42], [2.1, 6.14, 15.42], [4.21, 0.0, 16.63], [4.21, 4.1, 16.63], [2.1, 6.14, 17.84], [2.1, 2.05, 17.84], [0.0, 2.05, 19.06], [0.0, 6.14, 19.06], [2.1, 0.01, 20.29], [2.1, 4.08, 20.29], [0.0, 6.15, 21.47], [0.0, 2.05, 21.51], [2.1, 2.06, 22.73], [2.11, 6.15, 22.67], [4.2, 0.03, 23.97], [4.2, 4.08, 23.96], [2.11, 6.16, 25.03], [0.01, 6.15, 26.31], [0.03, 8.19, 37.79], [2.13, 2.05, 37.81], [0.03, 6.14, 35.89], [2.13, 8.19, 35.94], [0.03, 8.19, 34.0], [2.13, 6.14, 34.0], [0.03, 6.14, 32.1], [2.13, 8.19, 32.1], [0.03, 0.02, 30.21], [2.13, 6.14, 30.16], [0.03, 6.15, 28.28], [2.13, 8.19, 28.32], [0.03, 4.09, 37.79], [2.13, 6.14, 37.81], [0.03, 2.04, 35.89], [2.13, 4.09, 35.94], [0.03, 4.09, 34.0], [2.13, 2.04, 34.0], [0.03, 2.04, 32.11], [2.13, 4.09, 32.1], [0.03, 4.07, 30.2], [2.13, 2.05, 30.14], [0.02, 2.04, 28.24], [2.13, 4.09, 28.31]], "relaxed_positions_A": [[0.0, 2.05, 6.99], [2.1, 2.05, 8.2], [0.0, 8.16, 9.35], [0.0, 4.13, 9.35], [2.1, 6.14, 10.55], [2.1, 2.05, 10.56], [0.0, 2.05, 11.77], [0.0, 6.14, 11.79], [2.1, 8.19, 12.99], [2.1, 4.1, 12.99], [4.21, 6.14, 14.2], [4.21, 2.05, 14.2], [2.1, 2.05, 15.42], [2.1, 6.14, 15.42], [4.21, 0.0, 16.63], [4.21, 4.1, 16.63], [2.1, 6.14, 17.84], [2.1, 2.05, 17.84], [0.0, 2.05, 19.06], [0.0, 6.14, 19.06], [2.1, 0.01, 20.28], [2.1, 4.09, 20.28], [0.0, 6.15, 21.49], [0.0, 2.05, 21.49], [2.11, 2.05, 22.71], [2.11, 6.15, 22.68], [4.21, 0.04, 23.95], [4.21, 4.06, 23.95], [2.11, 6.15, 25.04], [0.01, 6.14, 26.27], [0.01, 8.19, 37.78], [2.11, 2.05, 37.81], [0.02, 6.14, 35.89], [2.12, 8.19, 35.93], [0.02, 8.19, 33.99], [2.12, 6.14, 33.99], [0.02, 6.14, 32.08], [2.12, 8.19, 32.08], [0.02, 0.02, 30.18], [2.12, 6.14, 30.13], [0.02, 6.14, 28.25], [2.12, 8.2, 28.29], [0.01, 4.09, 37.78], [2.11, 6.14, 37.81], [0.02, 2.05, 35.89], [2.12, 4.1, 35.93], [0.02, 4.09, 33.99], [2.12, 2.05, 33.99], [0.02, 2.05, 32.09], [2.12, 4.09, 32.08], [0.02, 4.07, 30.18], [2.12, 2.05, 30.11], [0.02, 2.05, 28.25], [2.12, 4.09, 28.29]], "largest_force_eV_per_A": 0.005}, "run_times": ["structure search with the learned potential PET-MAD and D3 (54 atoms): 135 s on 16 vCPUs (AMD EPYC).", "r²SCAN+rVV10 potentials and edges of a bulk crystal in our DFT code (6 atoms): 6 s on 16 vCPUs (AMD EPYC).", "HSE06 band edges of a bulk crystal in our DFT code (6 atoms): 10 s on 16 vCPUs (AMD EPYC).", "r²SCAN+rVV10 relaxation of a slab in our DFT code, 3 runs (24 to 54 atoms): 25 to 198 s each on 16 vCPUs (Intel Xeon).", "r²SCAN+rVV10 single point of a slab in our DFT code, 3 runs (24 to 54 atoms): 20 to 103 s each on 16 vCPUs (AMD EPYC, Intel Xeon)."]}